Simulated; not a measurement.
{"material": "I4/mmm MoSi₂(001) on I4mm BaSrTi₂O₆(100) [perovskite (110)]", "family": "metals on semiconductors and insulators", "design": {"substrate": "BaSrTi2O6", "film": "MoSi2", "fit": 1}, "method": "One abrupt interface between two stoichiometric slabs in vacuum, at 0 K, with the film strained to the substrate. Indices are on the axes of each space group's standard setting. Each crystal was relaxed beforehand in r²SCAN+rVV10 in VASP. The learned potential PET-MAD ranked its faces and endings, and with D3 chose the arrangement, and but for magnetic metals and some other magnets set the film's thinning and inner displacements and each slab's far face, which DFT holds as they are. r²SCAN+rVV10 in our DFT code (PAW, 480 eV, dipole correction) relaxed up to 6 Å on each side of the interface, and the same atoms of each slab alone, for up to three pairs of endings. The values are those of the pair with the highest work of separation less the cost of its two cuts, which is the potential's less what the bare slabs gain in DFT. Band edges are those of the unstrained bulk crystals in HSE06, plus any spin–orbit shift from r²SCAN in VASP, lined up by the atoms' potentials in each slab's middle, and followed to the interface along any field there.", "check_against_measurements": {"summary": "The barriers were compared with published measurements on 249 pairs, whatever face was measured and with a pair's two barriers related by its measured gap, and were 0.45 eV off for electrons and 0.53 for holes (root mean square), with the largest misses on wide gaps. Their differences between two substrates under one metal beat predicting none, though for electrons only narrowly without the gaps of over 5 eV, but those between two metals on one substrate didn't: they were 0.44 eV off against 0.38, though 70% of those measured at 0.2 eV or more had the right sign. The works were compared with those of 62 pairs, mostly from liquid drops on ceramics or glass and then raised by 28% (the median by which the solid metals' calculated surface energies exceed their liquids' measured surface tensions), and were 0.76 J/m² too high on average, most of all on nitrides, SiC and diamond, and their differences were worse than predicting none (1.04 against 0.54 J/m²). The dipole is unchecked. Where two metals' barriers were calculated to differ by 0.65 eV or more, the measured difference was typically a third of that, so a ranking of metals is the calculation's, and may not hold in real contacts. The 25 electron barriers that were calculated at 0.6 eV or less, with 1.5 eV or more for holes, were 0.5 eV too low on average. About a fifth of the library was added after this comparison: most of its magnets, ordered alloys and semimetals, every crystal of over 24 atoms, and those with Pr, Nd or a noble gas. Eleven electron barriers with those metals, seven of them Cr's, were then 0.77 eV off, or 0.43 without Cr on BN, which was 2.2 eV too low. Three more were stopped unfinished.", "properties": {"electron barrier": {"bar": "missed, with an error in a change of substrate of 0.63 eV, against a bar of 0.40 and 1.31 for predicting no change", "least_change_taken_as_resolved": "0.65 eV"}, "hole barrier": {"bar": "missed, with an error in a change of substrate of 0.80 eV, against a bar of 0.40 and 1.71 for predicting no change", "least_change_taken_as_resolved": "0.8 eV"}}, "failed": {"a barrier's change between two metals on one substrate": "an error of 0.44 eV, against a bar of 0.40 and 0.38 for predicting no change", "work of separation": "an error in a change of 1.04 J/m², against a bar of 0.45 and 0.54 for predicting no change"}}, "known_limit": "Against measurements of liquid metals on crystals with a gap, this method's works of separation did worse than predicting no change. They are those of ideal, clean faces, and can be many times the measured ones, above all on diamond, SiC and nitrides. Our DFT code often warns that a k-mesh, which is shifted off Γ, lacks the crystal's symmetry. For 107 bulk crystals with that warning, the HSE06 gaps were within 0.1 eV of VASP's. Its effect on the slabs is untested.", "warnings": ["BaSrTi₂O₆ is a small ordered cell, which stands for a crystal whose mixed atoms are usually disordered. Its gap and band edges may differ from a random one's by a few tenths of an eV.", "Nothing tests how far the two crystals would react in time, or whether this interface could be grown. Other faces, endings or oxygen contents can give very different values."], "caution": "Some of these results are doubtful; see the notes after them.", "substrate": {"formula": "BaSrTi2O6", "space_group": "I4mm", "lattice_lengths_A": [5.577, 5.577, 7.928], "face": "(100)", "cells_in_the_ending": 1, "outer_planes_before_relaxing": "O₂, BaSrTi₂O₂ at 1.4 Å, O₄ at 2.8 Å (the cut goes through a plane of O₄, and leaves it partly filled, with O₂)", "on_the_relaxed_bare_face": "each element's outermost atom lies at a depth of 0.0 Å for O, 0.9 Å for Ba, 1.1 Å for Sr and 1.2 Å for Ti", "hse06_gap_eV": 3.31, "r2scan_rvv10_gap_without_spin_orbit_coupling_eV": 2.23, "spin_orbit_coupling_included": true, "bare_ionisation_energy_eV": 7.02, "bare_electron_affinity_eV": 3.72}, "film": {"formula": "MoSi2", "space_group": "I4/mmm", "lattice_lengths_A": [3.198, 3.198, 7.817], "face": "(001)", "cells_in_the_ending": 1, "outer_planes_before_relaxing": "Si, Mo at 1.3 Å, Si at 2.6 Å", "on_the_relaxed_bare_face": "each element's outermost atom lies at a depth of 0.0 Å for Si and 1.3 Å for Mo", "note": "The lattice lengths are the unstrained crystal's, and the bare levels the strained film's.", "bare_work_function_eV": 4.62}, "fit": "9 cells of MoSi₂(001) on 2 of BaSrTi₂O₆(100), with [1-30] along [011], in 88.4 Å² and 221 atoms; the film is strained by +1.1% and −4.9% in the plane and +1.2% along its normal", "values": {"electron_barrier_eV": 0.08, "hole_barrier_eV": 3.23, "work_of_separation_J_per_m2": 1.68, "shortest_distance_across_A": 1.66, "interface_dipole_eV": 0.83}, "standard_errors": {"electron_barrier_eV": 0.2, "hole_barrier_eV": 0.2, "interface_dipole_eV": 0.2}, "definitions": {"electron_barrier_eV": "The substrate's conduction edge less the Fermi level.", "hole_barrier_eV": "The Fermi level less the substrate's valence edge.", "work_of_separation_J_per_m2": "The energy to part the interface into two relaxed slabs, with the film still strained.", "shortest_distance_across_A": "The shortest distance between an atom of the substrate and one of the film.", "interface_dipole_eV": "How far joining raises the film's levels against the substrate's, from where a common vacuum level puts them.", "standard_errors": "Rough allowances for tied endings, a field in a slab, charge in r²SCAN's bands or a semimetal's gap on the k-mesh. They aren't statistical, and leave out the method's own error."}, "search": ["the learned potential PET-MAD, with D3's dispersion, relaxed 32 placings, and has a work of separation of 1.59 J/m² for this one", "BaSrTi₂O₆ ends, before relaxing and in one cell of its face, in O₂, BaSrTi₂O₂ at 1.4 Å, O₄ at 2.8 Å (the cut goes through a plane of O₄, and leaves it partly filled, with O₂)", "MoSi₂ ends, before relaxing and in one cell of its face, in Si, Mo at 1.3 Å, Si at 2.6 Å", "BaSrTi₂O₆'s indices are on its ordered cell's axes, and its (100) is the (110) face of its parent perovskite"], "other_endings": [], "bonding": "shortest distance across 1.66 Å (Si–O, the film's atom first); contacts within 1.17 times their covalent radii and 0.7 Å of both atoms' shortest: Si–O 5.7 per nm² at 1.66–1.74 Å, Si–Ti 2.3 per nm² at 3.02 Å, Si–Sr 2.3 per nm² at 3.20 Å, Si–Ba 2.3 per nm² at 3.63–3.64 Å, Mo–Ba 1.1 per nm² at 4.09 Å", "structure": {"cell_A": [[5.577, 7.928, 0.0], [-5.577, 7.928, 0.0], [0.0, 0.0, 44.8]], "symbols": "O O Ba Sr Ti Ti O O O O O O Ba Sr Ti Ti O O O O O O Ba Sr Ti Ti O O O O O O Ba Sr Ti Ti O O O O O O Ba Sr Ti Ti O O O O O O Ba Sr Ti Ti O O O O O O Ba Sr Ti Ti O O O O O O Ba Sr Ti Ti O O O O O O Ba Sr Ti Ti O O O O O O Ba Sr Ti Ti O O O O O O Ba Sr Ti Ti O O O O O O Ba Sr Ti Ti O O O O O O Ba Sr Ti Ti O O O O O O Ba Sr Ti Ti O O O O Si Mo Si Si Mo Si Si Mo Si Si Mo Si Si Mo Si Si Mo Si Si Mo Si Si Mo Si Si Mo Si Si Mo Si Si Mo Si Si Mo Si Si Mo Si Si Mo Si Si Mo Si Si Mo Si Si Mo Si Si Mo Si Si Mo Si Si Mo Si Si Mo Si Si Mo Si Si Mo Si Si Mo Si Si Mo Si Si Mo Si Si Mo Si", "substrate_atoms": 140, "positions_from_the_learned_potential_A": [[1.21, 2.05, 6.91], [-1.24, 13.71, 6.91], [-0.0, 7.88, 7.83], [-0.03, 3.92, 8.08], [3.04, 5.9, 8.08], [-3.07, 9.89, 8.07], [2.77, 7.87, 7.95], [-2.77, 11.82, 8.07], [4.06, 5.95, 9.56], [1.21, 5.86, 9.26], [-4.08, 9.79, 9.56], [-1.24, 9.83, 9.28], [-2.8, 11.86, 10.83], [2.8, 7.92, 10.83], [-0.06, 1.98, 10.79], [0.05, 5.98, 10.79], [-0.01, 3.87, 10.79], [0.02, 7.84, 10.8], [-4.18, 9.84, 12.2], [-1.4, 9.84, 12.2], [-1.39, 13.8, 12.2], [1.39, 5.87, 12.2], [-0.0, 7.89, 13.59], [0.0, 3.95, 13.59], [2.79, 5.95, 13.59], [-2.79, 9.91, 13.59], [2.79, 7.84, 13.59], [-2.79, 11.81, 13.59], [-1.39, 13.8, 14.99], [1.39, 5.87, 14.99], [-4.18, 9.84, 14.99], [-1.4, 9.84, 14.99], [-2.79, 11.86, 16.38], [2.79, 7.92, 16.38], [0.0, 1.98, 16.38], [0.0, 5.95, 16.38], [0.0, 3.88, 16.38], [-0.0, 7.84, 16.38], [-4.18, 9.84, 17.77], [-1.4, 9.84, 17.77], [-1.39, 13.8, 17.78], [1.39, 5.87, 17.78], [-0.0, 7.89, 19.17], [-0.0, 3.95, 19.17], [2.79, 5.95, 19.17], [-2.79, 9.91, 19.17], [2.79, 7.84, 19.17], [-2.79, 11.81, 19.17], [-1.42, 13.83, 20.64], [1.38, 5.9, 20.6], [-4.15, 9.83, 20.65], [-1.36, 9.85, 20.6], [2.77, 3.95, 21.94], [2.79, 7.89, 21.92], [-0.01, 1.91, 21.97], [0.01, 5.92, 21.97], [0.0, 3.91, 22.0], [0.0, 7.9, 22.03], [1.29, 1.99, 23.49], [-1.37, 9.99, 23.37], [-1.42, 13.83, 23.62], [1.51, 6.01, 23.39], [0.07, 7.94, 24.79], [0.01, 3.9, 24.65], [2.69, 5.73, 24.86], [-2.72, 9.79, 24.55], [2.8, 7.8, 25.69], [-2.84, 11.82, 24.84], [0.83, 5.79, 25.93], [-1.67, 9.39, 26.04], [1.21, 9.98, 6.91], [-1.24, 5.78, 6.91], [-0.0, 15.81, 7.83], [-0.03, 11.84, 8.08], [-2.54, 5.9, 8.08], [2.51, 9.89, 8.07], [-2.81, 7.87, 7.95], [2.8, 11.82, 8.07], [-1.52, 5.95, 9.56], [1.21, 13.79, 9.26], [1.5, 9.79, 9.56], [-1.24, 1.91, 9.28], [2.77, 11.86, 10.83], [-2.78, 7.92, 10.83], [-0.06, 9.91, 10.79], [0.05, 13.91, 10.79], [-0.01, 11.8, 10.79], [0.02, 15.77, 10.8], [1.4, 9.84, 12.2], [4.18, 9.84, 12.2], [-1.39, 5.87, 12.2], [1.39, 13.8, 12.2], [-0.0, 15.82, 13.59], [-0.0, 11.88, 13.59], [-2.79, 5.95, 13.59], [2.79, 9.91, 13.59], [-2.79, 7.84, 13.59], [2.79, 11.81, 13.59], [-1.39, 5.87, 14.99], [1.39, 13.8, 14.99], [1.4, 9.84, 14.99], [4.18, 9.84, 14.99], [2.79, 11.86, 16.38], [-2.79, 7.92, 16.38], [0.0, 9.91, 16.38], [-0.0, 13.88, 16.38], [-0.0, 11.81, 16.38], [0.0, 15.77, 16.38], [1.4, 9.84, 17.77], [4.18, 9.84, 17.77], [-1.39, 5.87, 17.78], [1.39, 13.8, 17.78], [-0.0, 15.82, 19.17], [0.0, 11.88, 19.17], [-2.79, 5.95, 19.17], [2.79, 9.91, 19.17], [-2.79, 7.84, 19.17], [2.79, 11.81, 19.17], [-1.41, 5.91, 20.64], [1.37, 13.82, 20.6], [1.43, 9.84, 20.65], [4.2, 9.84, 20.6], [2.81, 11.81, 21.94], [-2.79, 7.89, 21.8], [0.01, 9.87, 21.92], [-0.02, 13.82, 21.92], [0.0, 11.84, 21.99], [0.01, 15.77, 22.03], [1.43, 9.85, 23.63], [4.08, 9.74, 23.38], [-1.28, 5.83, 23.49], [1.38, 13.69, 23.36], [-0.06, 15.74, 24.79], [0.0, 11.84, 24.71], [-2.85, 6.0, 24.53], [2.89, 10.05, 24.87], [-2.79, 7.88, 24.3], [-2.71, 3.94, 24.84], [-3.91, 6.33, 26.03], [-0.86, 2.01, 25.94], [-1.55, 8.73, 37.89], [-3.72, 9.17, 36.6], [-1.56, 8.73, 35.36], [0.61, 8.29, 34.04], [-1.56, 8.73, 32.75], [-3.73, 9.16, 31.44], [-1.55, 8.74, 30.14], [-3.75, 9.16, 28.86], [-1.57, 8.83, 27.61], [0.92, 10.49, 37.89], [-1.25, 10.93, 36.6], [0.92, 10.49, 35.36], [3.09, 10.05, 34.04], [0.92, 10.49, 32.75], [-1.24, 10.94, 31.44], [0.91, 10.46, 30.11], [-1.23, 10.98, 28.87], [1.03, 10.38, 27.38], [-2.17, 4.32, 37.89], [1.23, 12.69, 36.6], [-2.18, 4.32, 35.36], [-0.01, 3.88, 34.04], [-2.18, 4.33, 32.75], [1.22, 12.68, 31.44], [-2.19, 4.33, 30.16], [1.21, 12.64, 28.87], [-2.16, 4.32, 27.68], [0.31, 6.09, 37.89], [-1.87, 6.53, 36.6], [0.3, 6.09, 35.36], [2.47, 5.65, 34.04], [0.3, 6.09, 32.75], [-1.87, 6.53, 31.44], [0.31, 6.09, 30.15], [-1.84, 6.54, 28.86], [0.44, 6.01, 27.54], [2.78, 7.85, 37.89], [0.61, 8.29, 36.6], [2.78, 7.85, 35.36], [4.95, 7.41, 34.04], [2.78, 7.85, 32.75], [0.62, 8.29, 31.45], [2.78, 7.85, 30.13], [0.62, 8.27, 28.82], [2.79, 7.83, 27.43], [-0.31, 1.68, 37.89], [3.09, 10.05, 36.6], [-0.32, 1.68, 35.36], [-3.73, 9.17, 34.04], [-0.32, 1.68, 32.75], [3.08, 10.05, 31.46], [-0.33, 1.68, 30.16], [3.07, 10.04, 28.9], [-0.45, 1.77, 27.54], [2.16, 3.44, 37.89], [-0.01, 3.88, 36.6], [2.16, 3.44, 35.36], [-1.25, 10.93, 34.04], [2.16, 3.44, 32.75], [-0.01, 3.88, 31.46], [2.17, 3.44, 30.16], [-0.01, 3.89, 28.91], [2.14, 3.44, 27.66], [-0.93, 13.13, 37.89], [2.47, 5.65, 36.6], [-0.94, 13.13, 35.36], [1.23, 12.69, 34.04], [-0.94, 13.13, 32.75], [2.48, 5.65, 31.46], [-0.92, 13.16, 30.11], [2.5, 5.65, 28.9], [-1.02, 13.25, 27.39], [-4.03, 6.97, 37.89], [4.95, 7.41, 36.6], [-4.03, 6.97, 35.36], [-1.87, 6.53, 34.04], [-4.04, 6.97, 32.75], [4.94, 7.41, 31.45], [-4.04, 6.95, 30.14], [4.94, 7.43, 28.83], [-4.02, 6.86, 27.6]], "relaxed_positions_A": [[1.21, 2.05, 6.91], [-1.24, 13.71, 6.91], [-0.0, 7.88, 7.83], [-0.03, 3.92, 8.08], [3.04, 5.9, 8.08], [-3.07, 9.89, 8.07], [2.77, 7.87, 7.95], [-2.77, 11.82, 8.07], [4.06, 5.95, 9.56], [1.21, 5.86, 9.26], [-4.08, 9.79, 9.56], [-1.24, 9.83, 9.28], [-2.8, 11.86, 10.83], [2.8, 7.92, 10.83], [-0.06, 1.98, 10.79], [0.05, 5.98, 10.79], [-0.01, 3.87, 10.79], [0.02, 7.84, 10.8], [-4.18, 9.84, 12.2], [-1.4, 9.84, 12.2], [-1.39, 13.8, 12.2], [1.39, 5.87, 12.2], [0.0, 7.89, 13.59], [0.0, 3.95, 13.59], [2.79, 5.95, 13.59], [-2.79, 9.91, 13.59], [2.79, 7.84, 13.59], [-2.79, 11.81, 13.59], [-1.39, 13.8, 14.99], [1.39, 5.87, 14.99], [-4.18, 9.84, 14.99], [-1.4, 9.84, 14.99], [-2.79, 11.86, 16.38], [2.79, 7.92, 16.38], [0.0, 1.98, 16.38], [0.0, 5.95, 16.38], [0.0, 3.88, 16.38], [0.0, 7.84, 16.38], [-4.18, 9.84, 17.77], [-1.4, 9.84, 17.77], [-1.39, 13.8, 17.78], [1.39, 5.87, 17.78], [0.0, 7.89, 19.17], [0.0, 3.95, 19.17], [2.79, 5.95, 19.17], [-2.79, 9.91, 19.17], [2.79, 7.84, 19.17], [-2.79, 11.81, 19.17], [-1.42, 13.82, 20.63], [1.38, 5.9, 20.59], [-4.16, 9.82, 20.64], [-1.37, 9.85, 20.6], [2.77, 3.95, 21.95], [2.79, 7.88, 21.92], [-0.02, 1.91, 21.96], [0.02, 5.92, 21.96], [0.0, 3.91, 22.0], [-0.01, 7.91, 22.03], [1.31, 1.97, 23.48], [-1.38, 9.99, 23.37], [-1.44, 13.82, 23.59], [1.5, 6.0, 23.4], [0.07, 7.94, 24.77], [0.0, 3.9, 24.61], [2.7, 5.71, 24.88], [-2.72, 9.78, 24.57], [2.79, 7.86, 25.68], [-2.87, 11.8, 24.88], [0.79, 5.78, 25.92], [-1.62, 9.44, 26.06], [1.21, 9.98, 6.91], [-1.24, 5.78, 6.91], [-0.0, 15.81, 7.83], [-0.03, 11.84, 8.08], [-2.54, 5.9, 8.08], [2.51, 9.89, 8.07], [-2.81, 7.87, 7.95], [2.8, 11.82, 8.07], [-1.52, 5.95, 9.56], [1.21, 13.79, 9.26], [1.5, 9.79, 9.56], [-1.24, 1.91, 9.28], [2.77, 11.86, 10.83], [-2.78, 7.92, 10.83], [-0.06, 9.91, 10.79], [0.05, 13.91, 10.79], [-0.01, 11.8, 10.79], [0.02, 15.77, 10.8], [1.4, 9.84, 12.2], [4.18, 9.84, 12.2], [-1.39, 5.87, 12.2], [1.39, 13.8, 12.2], [0.0, 15.82, 13.59], [0.0, 11.88, 13.59], [-2.79, 5.95, 13.59], [2.79, 9.91, 13.59], [-2.79, 7.84, 13.59], [2.79, 11.81, 13.59], [-1.39, 5.87, 14.99], [1.39, 13.8, 14.99], [1.4, 9.84, 14.99], [4.18, 9.84, 14.99], [2.79, 11.86, 16.38], [-2.79, 7.92, 16.38], [0.0, 9.91, 16.38], [0.0, 13.88, 16.38], [0.0, 11.81, 16.38], [0.0, 15.77, 16.38], [1.4, 9.84, 17.77], [4.18, 9.84, 17.77], [-1.39, 5.87, 17.78], [1.39, 13.8, 17.78], [0.0, 15.82, 19.17], [0.0, 11.88, 19.17], [-2.79, 5.95, 19.17], [2.79, 9.91, 19.17], [-2.79, 7.84, 19.17], [2.79, 11.81, 19.17], [-1.41, 5.91, 20.64], [1.36, 13.81, 20.6], [1.43, 9.84, 20.64], [4.2, 9.84, 20.59], [2.81, 11.81, 21.95], [-2.79, 7.88, 21.82], [0.02, 9.86, 21.92], [-0.02, 13.81, 21.92], [0.0, 11.84, 21.99], [0.01, 15.77, 22.03], [1.45, 9.86, 23.59], [4.09, 9.75, 23.4], [-1.3, 5.84, 23.48], [1.39, 13.69, 23.37], [-0.06, 15.73, 24.77], [0.0, 11.84, 24.7], [-2.85, 5.97, 24.56], [2.88, 10.04, 24.89], [-2.79, 7.87, 24.36], [-2.69, 3.95, 24.9], [-3.96, 6.29, 26.05], [-0.8, 2.02, 25.93], [-1.55, 8.74, 37.94], [-3.72, 9.18, 36.65], [-1.55, 8.73, 35.41], [0.61, 8.29, 34.09], [-1.56, 8.74, 32.8], [-3.73, 9.17, 31.46], [-1.56, 8.76, 30.15], [-3.76, 9.16, 28.84], [-1.54, 8.88, 27.61], [0.93, 10.5, 37.94], [-1.24, 10.94, 36.65], [0.92, 10.5, 35.41], [3.09, 10.06, 34.09], [0.92, 10.5, 32.8], [-1.24, 10.95, 31.48], [0.91, 10.45, 30.14], [-1.21, 11.0, 28.91], [1.09, 10.33, 27.3], [-2.17, 4.33, 37.94], [1.23, 12.7, 36.65], [-2.17, 4.33, 35.41], [-0.01, 3.89, 34.09], [-2.18, 4.33, 32.8], [1.23, 12.69, 31.48], [-2.19, 4.34, 30.17], [1.2, 12.64, 28.91], [-2.2, 4.31, 27.69], [0.31, 6.09, 37.94], [-1.86, 6.53, 36.65], [0.3, 6.09, 35.41], [2.47, 5.65, 34.09], [0.3, 6.09, 32.8], [-1.86, 6.54, 31.46], [0.33, 6.1, 30.16], [-1.83, 6.55, 28.84], [0.49, 6.02, 27.53], [2.79, 7.85, 37.94], [0.61, 8.29, 36.65], [2.78, 7.85, 35.41], [4.95, 7.41, 34.09], [2.78, 7.85, 32.8], [0.61, 8.29, 31.48], [2.78, 7.85, 30.16], [0.61, 8.26, 28.81], [2.78, 7.85, 27.42], [-0.31, 1.69, 37.94], [3.09, 10.06, 36.65], [-0.31, 1.69, 35.41], [-3.72, 9.17, 34.09], [-0.32, 1.69, 32.8], [3.09, 10.06, 31.49], [-0.34, 1.69, 30.16], [3.06, 10.04, 28.92], [-0.49, 1.78, 27.54], [2.17, 3.45, 37.94], [-0.01, 3.89, 36.65], [2.16, 3.45, 35.41], [-1.25, 10.94, 34.09], [2.16, 3.45, 32.8], [-0.01, 3.89, 31.48], [2.18, 3.44, 30.17], [-0.01, 3.89, 28.92], [2.18, 3.46, 27.68], [-0.93, 13.14, 37.94], [2.47, 5.65, 36.65], [-0.93, 13.14, 35.41], [1.23, 12.7, 34.09], [-0.94, 13.14, 32.8], [2.48, 5.65, 31.49], [-0.92, 13.19, 30.14], [2.51, 5.66, 28.91], [-1.1, 13.33, 27.3], [-4.03, 6.97, 37.94], [4.95, 7.41, 36.65], [-4.03, 6.97, 35.41], [-1.87, 6.53, 34.09], [-4.03, 6.97, 32.8], [4.95, 7.42, 31.48], [-4.03, 6.95, 30.15], [4.95, 7.46, 28.81], [-4.05, 6.82, 27.61]], "largest_force_eV_per_A": 0.066}, "notes_on_the_results": {"warnings": ["BaSrTi₂O₆'s bare levels, and so the dipole, are those of its partly filled plane, and may be far from a real surface's. So may the line-up, where the crystals hardly bond.", "The Fermi level has reached r²SCAN's own conduction band, whose carriers hold it back, so the barriers are less sure. The edges are read just behind the relaxed atoms."]}, "run_times": ["structure search with the learned potential PET-MAD and D3 (221 atoms): 440 s on 16 vCPUs (Intel Xeon).", "r²SCAN+rVV10 potentials and edges of a bulk crystal in our DFT code (10 atoms): 10 s on 16 vCPUs (AMD EPYC).", "HSE06 band edges of a bulk crystal in our DFT code (10 atoms): 11 s on 16 vCPUs (AMD EPYC).", "r²SCAN+rVV10 relaxation of a slab in our DFT code, 3 runs (81 to 221 atoms): 53 to 575 s each on 16 vCPUs (AMD EPYC).", "r²SCAN+rVV10 single point of a slab in our DFT code (221 atoms): 342 s on 60 vCPUs (AMD EPYC).", "r²SCAN+rVV10 single point of a slab in our DFT code, 2 runs (81 to 140 atoms): 62 to 314 s each on 16 vCPUs (AMD EPYC)."]}